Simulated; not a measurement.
{"material": "Pm-3m ZrRu(110) on R-3m CuRhO₂(10-14)", "family": "metals on semiconductors and insulators", "design": {"substrate": "CuRhO2", "film": "ZrRu", "fit": 1}, "method": "One abrupt interface between two stoichiometric slabs in vacuum, at 0 K, with the film strained to the substrate. Indices are on the axes of each space group's standard setting. Each crystal was relaxed beforehand in r²SCAN+rVV10 in VASP. The learned potential PET-MAD ranked its faces and endings, and with D3 chose the arrangement, and but for magnetic metals and some other magnets set the film's thinning and inner displacements and each slab's far face, which DFT holds as they are. r²SCAN+rVV10 in our DFT code (PAW, 480 eV, dipole correction) relaxed up to 6 Å on each side of the interface, and the same atoms of each slab alone, for up to three pairs of endings. The values are those of the pair with the highest work of separation less the cost of its two cuts, which is the potential's less what the bare slabs gain in DFT. That pair's bare substrate is then looked up in a table, made once beforehand, of the slabs that this library's calculations relaxed for the same cut of that face. The lowest in the same cell and on the same k-mesh is taken, unless one on another mesh, or in a smaller cell that tiles this one, is clearly lower. Any with more paired anions is passed over. The table's slab is run as it stands, in this cell and on this k-mesh, and here it's 0.37 J/m² lower than the search's own. So the work of separation, the substrate's bare levels and the dipole are that slab's. The bare film is the search's own, and may not be its lowest. The field that carries the joined cell's band edges to the interface is still fitted with the search's own slab. Band edges are those of the unstrained bulk crystals in HSE06, plus any spin–orbit shift, lined up by the atoms' potentials in each slab's middle, and followed to the interface along any field there. The spin–orbit shifts of CuRhO₂ are from r²SCAN in VASP.", "check_against_measurements": {"summary": "The barriers were compared with published measurements on 249 pairs, whatever face was measured and with a pair's two barriers related by its measured gap, and were 0.45 eV off for electrons and 0.53 for holes (root mean square), with the largest misses on wide gaps. Their differences between two substrates under one metal beat predicting none, though for electrons only narrowly without the gaps of over 5 eV, but those between two metals on one substrate didn't: they were 0.44 eV off against 0.38, though 70% of those measured at 0.2 eV or more had the right sign. The works were compared with those of 62 pairs, mostly from liquid drops on ceramics or glass and then raised by 28% (the median by which the solid metals' calculated surface energies exceed their liquids' measured surface tensions), and were 0.76 J/m² too high on average, most of all on nitrides, SiC and diamond, and their differences were worse than predicting none (1.04 against 0.54 J/m²). The dipole is unchecked. Where two metals' barriers were calculated to differ by 0.65 eV or more, the measured difference was typically a third of that, so a ranking of metals is the calculation's, and may not hold in real contacts. The 25 electron barriers that were calculated at 0.6 eV or less, with 1.5 eV or more for holes, were 0.5 eV too low on average. About a fifth of the library was added after this comparison: most of its magnets, ordered alloys and semimetals, every crystal of over 24 atoms, and those with Pr, Nd or a noble gas. Eleven electron barriers with those metals, seven of them Cr's, were then 0.77 eV off, or 0.43 without Cr on BN, which was 2.2 eV too low. Three more were stopped unfinished.", "properties": {"electron barrier": {"bar": "missed, with an error in a change of substrate of 0.63 eV, against a bar of 0.40 and 1.31 for predicting no change", "least_change_taken_as_resolved": "0.65 eV"}, "hole barrier": {"bar": "missed, with an error in a change of substrate of 0.80 eV, against a bar of 0.40 and 1.71 for predicting no change", "least_change_taken_as_resolved": "0.8 eV"}}, "failed": {"a barrier's change between two metals on one substrate": "an error of 0.44 eV, against a bar of 0.40 and 0.38 for predicting no change", "work of separation": "an error in a change of 1.04 J/m², against a bar of 0.45 and 0.54 for predicting no change"}}, "known_limit": "Against measurements of liquid metals on crystals with a gap, this method's works of separation did worse than predicting no change. They are those of ideal, clean faces, and can be many times the measured ones, above all on diamond, SiC and nitrides. Our DFT code often warns that a k-mesh, which is shifted off Γ, lacks the crystal's symmetry. For 107 bulk crystals with that warning, the HSE06 gaps were within 0.1 eV of VASP's. Its effect on the slabs is untested.", "warnings": ["Nothing tests how far the two crystals would react in time, or whether this interface could be grown. Other faces, endings or oxygen contents can give very different values."], "caution": "Some of these results are doubtful; see the notes after them.", "substrate": {"formula": "CuRhO2", "space_group": "R-3m", "lattice_lengths_A": [3.072, 3.072, 17.074], "face": "(10-14)", "cells_in_the_ending": 1, "outer_planes_before_relaxing": "O, CuRh at 1.3 Å, O at 2.3 Å, O at 2.6 Å", "on_the_relaxed_bare_face": "each element's outermost atom lies at a depth of 0.0 Å for O, 0.8 Å for Cu and 1.0 Å for Rh", "hse06_gap_eV": 2.27, "r2scan_rvv10_gap_without_spin_orbit_coupling_eV": 1.0, "spin_orbit_coupling_included": true, "bare_ionisation_energy_eV": 6.86, "bare_electron_affinity_eV": 4.59}, "film": {"formula": "ZrRu", "space_group": "Pm-3m", "lattice_lengths_A": [3.254, 3.254, 3.254], "face": "(110)", "cells_in_the_ending": 1, "outer_planes_before_relaxing": "ZrRu, ZrRu at 2.3 Å", "on_the_relaxed_bare_face": "each element's outermost atom lies at a depth of 0.0 Å for Zr and 0.2 Å for Ru", "note": "The lattice lengths are the unstrained crystal's, and the bare levels the strained film's.", "bare_work_function_eV": 4.24}, "fit": "4 cells of ZrRu(110) on 3 of CuRhO₂(10-14), with [001] along [20-2-1], in 61.8 Å² and 160 atoms; the film is strained by +3.0% and +0.1% in the plane and −1.0% along its normal", "values": {"electron_barrier_eV": 1.04, "hole_barrier_eV": 1.23, "work_of_separation_J_per_m2": 3.55, "shortest_distance_across_A": 1.93, "interface_dipole_eV": -1.4}, "standard_errors": {}, "definitions": {"electron_barrier_eV": "The substrate's conduction edge less the Fermi level.", "hole_barrier_eV": "The Fermi level less the substrate's valence edge.", "work_of_separation_J_per_m2": "The energy to part the interface into two relaxed slabs, with the film still strained.", "shortest_distance_across_A": "The shortest distance between an atom of the substrate and one of the film.", "interface_dipole_eV": "How far joining raises the film's levels against the substrate's, from where a common vacuum level puts them."}, "search": ["the learned potential PET-MAD, with D3's dispersion, relaxed 32 placings, and has a work of separation of 3.96 J/m² for this one, against its own bare slabs", "CuRhO₂ ends, before relaxing and in one cell of its face, in O, CuRh at 1.3 Å, O at 2.3 Å, O at 2.6 Å", "ZrRu ends, before relaxing and in one cell of its face, in ZrRu, ZrRu at 2.3 Å"], "other_endings": [], "bonding": "shortest distance across 1.93 Å (Ru–O, the film's atom first); contacts within 1.17 times their covalent radii and 0.7 Å of both atoms' shortest: Ru–O 4.9 per nm² at 1.93–2.38 Å, Zr–O 9.7 per nm² at 2.08–2.18 Å, Ru–Cu 4.9 per nm² at 2.66–2.93 Å, Zr–Cu 3.2 per nm² at 2.68–2.81 Å, Zr–Rh 1.6 per nm² at 2.84 Å", "structure": {"cell_A": [[0.0, 6.706, 0.0], [-9.216, 0.0, 0.0], [0.0, 0.0, 46.08]], "symbols": "O Cu Rh O O Cu Rh O O Cu Rh O O Cu Rh O O Cu Rh O O Cu Rh O O Cu Rh O O Cu Rh O O Cu Rh O O Cu Rh O O Cu Rh O O Cu Rh O O Cu Rh O O Cu Rh O O Cu Rh O O Cu Rh O O Cu Rh O O Cu Rh O O Cu Rh O O Cu Rh O O Cu Rh O O Cu Rh O O Cu Rh O O Cu Rh O O Cu Rh O O Cu Rh O O Cu Rh O O Cu Rh O O Cu Rh O O Cu Rh O Zr Ru Zr Ru Zr Ru Zr Ru Zr Ru Zr Ru Zr Ru Zr Ru Zr Ru Zr Ru Zr Ru Zr Ru Zr Ru Zr Ru Zr Ru Zr Ru Zr Ru Zr Ru Zr Ru Zr Ru", "substrate_atoms": 120, "positions_from_the_learned_potential_A": [[-6.15, 3.31, 6.64], [-4.61, 1.1, 8.33], [-4.61, 3.41, 7.73], [-4.61, 6.05, 8.76], [-3.08, 3.78, 9.07], [-6.15, 2.24, 10.08], [-6.14, 5.55, 9.94], [-6.14, 0.63, 10.97], [-4.61, 5.11, 11.26], [-4.61, 3.56, 12.23], [-4.61, 0.21, 12.23], [-4.61, 2.01, 13.19], [-3.07, 6.52, 13.52], [-6.14, 4.97, 14.48], [-6.14, 1.62, 14.48], [-6.14, 3.42, 15.45], [-4.61, 1.22, 15.78], [-4.61, 6.38, 16.74], [-4.61, 3.02, 16.74], [-4.61, 4.83, 17.71], [-3.07, 2.63, 18.03], [-6.14, 1.08, 19.0], [-6.14, 4.43, 19.0], [-6.14, 6.23, 19.97], [-4.61, 4.04, 20.29], [-4.61, 2.48, 21.26], [-4.61, 5.84, 21.26], [-4.61, 0.93, 22.22], [-3.07, 5.44, 22.55], [-6.2, 3.9, 23.55], [-6.14, 0.54, 23.51], [-6.18, 2.33, 24.52], [-4.6, 0.14, 24.79], [-4.6, 5.28, 25.7], [-4.6, 1.88, 25.81], [-4.61, 3.74, 26.66], [-3.09, 1.31, 27.05], [-6.07, 6.31, 27.95], [-6.16, 3.59, 27.93], [-4.52, 3.19, 29.13], [-3.08, 3.31, 6.64], [-1.54, 1.1, 8.33], [-1.54, 3.41, 7.73], [-1.54, 6.05, 8.76], [-0.0, 3.78, 9.07], [-3.08, 2.24, 10.08], [-3.07, 5.55, 9.94], [-3.07, 0.63, 10.97], [-1.54, 5.11, 11.26], [-1.54, 3.56, 12.23], [-1.54, 0.21, 12.23], [-1.54, 2.01, 13.19], [-0.0, 6.52, 13.52], [-3.07, 4.97, 14.48], [-3.07, 1.62, 14.48], [-3.07, 3.42, 15.45], [-1.54, 1.22, 15.78], [-1.54, 6.38, 16.74], [-1.54, 3.02, 16.74], [-1.54, 4.83, 17.71], [-0.0, 2.63, 18.03], [-3.07, 1.08, 19.0], [-3.07, 4.43, 19.0], [-3.07, 6.23, 19.97], [-1.54, 4.04, 20.29], [-1.54, 2.48, 21.26], [-1.54, 5.84, 21.26], [-1.54, 0.93, 22.22], [-0.0, 5.44, 22.55], [-3.02, 3.91, 23.55], [-3.07, 0.55, 23.51], [-3.03, 2.34, 24.52], [-1.53, 0.17, 24.76], [-1.59, 5.27, 25.51], [-1.54, 1.87, 25.83], [-1.62, 3.79, 26.49], [-0.03, 1.25, 27.25], [-3.18, 6.32, 27.9], [-3.03, 3.74, 27.88], [-1.31, 3.35, 29.1], [-0.0, 3.31, 6.64], [-7.68, 1.1, 8.33], [-7.68, 3.41, 7.73], [-7.68, 6.05, 8.76], [-6.15, 3.78, 9.07], [-0.0, 2.24, 10.08], [-0.0, 5.55, 9.94], [-0.0, 0.63, 10.97], [-7.68, 5.11, 11.26], [-7.68, 3.56, 12.23], [-7.68, 0.21, 12.23], [-7.68, 2.01, 13.19], [-6.14, 6.52, 13.52], [-9.22, 4.97, 14.48], [-9.22, 1.62, 14.48], [-9.22, 3.42, 15.45], [-7.68, 1.22, 15.78], [-7.68, 6.38, 16.74], [-7.68, 3.02, 16.74], [-7.68, 4.83, 17.71], [-6.14, 2.63, 18.03], [-9.22, 1.08, 19.0], [-9.22, 4.43, 19.0], [-9.22, 6.23, 19.97], [-7.68, 4.04, 20.29], [-7.68, 2.48, 21.26], [-7.68, 5.84, 21.26], [-7.68, 0.93, 22.22], [-6.14, 5.44, 22.55], [-9.21, 3.91, 23.56], [-9.22, 0.56, 23.5], [-9.21, 2.34, 24.54], [-7.69, 0.13, 24.77], [-7.61, 5.25, 25.57], [-7.67, 1.85, 25.83], [-7.56, 3.73, 26.51], [-6.1, 1.28, 27.03], [-8.65, 6.22, 27.9], [-9.2, 3.84, 27.64], [-7.9, 3.05, 28.86], [-0.33, 4.93, 39.44], [-7.24, 6.6, 39.21], [-7.24, 4.93, 37.16], [-0.33, 6.6, 37.14], [-0.32, 4.93, 34.85], [-7.24, 6.6, 34.85], [-7.24, 4.96, 32.59], [-0.32, 6.58, 32.55], [-0.4, 4.98, 30.21], [-7.25, 6.53, 30.37], [-4.93, 4.93, 39.44], [-2.63, 6.6, 39.21], [-2.63, 4.93, 37.16], [-4.93, 6.6, 37.14], [-4.93, 4.93, 34.85], [-2.63, 6.6, 34.85], [-2.64, 4.93, 32.59], [-4.95, 6.61, 32.57], [-4.9, 4.95, 30.2], [-2.64, 6.59, 30.46], [-0.33, 1.57, 39.44], [-7.24, 3.25, 39.21], [-7.24, 1.57, 37.16], [-0.33, 3.25, 37.14], [-0.32, 1.57, 34.85], [-7.24, 3.25, 34.85], [-7.31, 1.56, 32.5], [-0.32, 3.28, 32.56], [-0.13, 1.56, 29.46], [-7.14, 3.31, 30.64], [-4.93, 1.57, 39.44], [-2.63, 3.25, 39.21], [-2.63, 1.57, 37.16], [-4.93, 3.25, 37.14], [-4.93, 1.57, 34.85], [-2.63, 3.25, 34.85], [-2.55, 1.54, 32.52], [-4.93, 3.22, 32.6], [-4.94, 1.48, 30.21], [-2.7, 3.24, 30.65]], "relaxed_positions_A": [[-6.15, 3.31, 6.64], [-4.61, 1.1, 8.33], [-4.61, 3.41, 7.73], [-4.61, 6.05, 8.76], [-3.08, 3.78, 9.07], [-6.15, 2.24, 10.08], [-6.14, 5.55, 9.94], [-6.14, 0.63, 10.97], [-4.61, 5.11, 11.26], [-4.61, 3.56, 12.23], [-4.61, 0.21, 12.23], [-4.61, 2.01, 13.19], [-3.07, 6.52, 13.52], [-6.14, 4.97, 14.48], [-6.14, 1.62, 14.48], [-6.14, 3.42, 15.45], [-4.61, 1.22, 15.78], [-4.61, 6.38, 16.74], [-4.61, 3.02, 16.74], [-4.61, 4.83, 17.71], [-3.07, 2.63, 18.03], [-6.14, 1.08, 19.0], [-6.14, 4.43, 19.0], [-6.14, 6.23, 19.97], [-4.61, 4.04, 20.29], [-4.61, 2.48, 21.26], [-4.61, 5.84, 21.26], [-4.61, 0.93, 22.22], [-3.07, 5.44, 22.55], [-6.19, 3.89, 23.55], [-6.15, 0.54, 23.51], [-6.18, 2.32, 24.52], [-4.61, 0.14, 24.79], [-4.62, 5.28, 25.71], [-4.61, 1.88, 25.82], [-4.62, 3.73, 26.66], [-3.09, 1.38, 27.07], [-6.1, 6.29, 27.89], [-6.17, 3.59, 27.94], [-4.51, 3.19, 29.13], [-3.08, 3.31, 6.64], [-1.54, 1.1, 8.33], [-1.54, 3.41, 7.73], [-1.54, 6.05, 8.76], [-0.0, 3.78, 9.07], [-3.08, 2.24, 10.08], [-3.07, 5.55, 9.94], [-3.07, 0.63, 10.97], [-1.54, 5.11, 11.26], [-1.54, 3.56, 12.23], [-1.54, 0.21, 12.23], [-1.54, 2.01, 13.19], [0.0, 6.52, 13.52], [-3.07, 4.97, 14.48], [-3.07, 1.62, 14.48], [-3.07, 3.42, 15.45], [-1.54, 1.22, 15.78], [-1.54, 6.38, 16.74], [-1.54, 3.02, 16.74], [-1.54, 4.83, 17.71], [0.0, 2.63, 18.03], [-3.07, 1.08, 19.0], [-3.07, 4.43, 19.0], [-3.07, 6.23, 19.97], [-1.54, 4.04, 20.29], [-1.54, 2.48, 21.26], [-1.54, 5.84, 21.26], [-1.54, 0.93, 22.22], [0.0, 5.44, 22.55], [-3.03, 3.9, 23.54], [-3.07, 0.55, 23.51], [-3.04, 2.34, 24.51], [-1.53, 0.17, 24.76], [-1.62, 5.29, 25.53], [-1.55, 1.89, 25.82], [-1.64, 3.78, 26.44], [-0.03, 1.3, 27.29], [-3.16, 6.32, 27.83], [-3.02, 3.75, 27.85], [-1.32, 3.36, 29.11], [-0.0, 3.31, 6.64], [-7.68, 1.1, 8.33], [-7.68, 3.41, 7.73], [-7.68, 6.05, 8.76], [-6.15, 3.78, 9.07], [-0.0, 2.24, 10.08], [-0.0, 5.55, 9.94], [-0.0, 0.63, 10.97], [-7.68, 5.11, 11.26], [-7.68, 3.56, 12.23], [-7.68, 0.21, 12.23], [-7.68, 2.01, 13.19], [-6.14, 6.52, 13.52], [-9.22, 4.97, 14.48], [-9.22, 1.62, 14.48], [-9.22, 3.42, 15.45], [-7.68, 1.22, 15.78], [-7.68, 6.38, 16.74], [-7.68, 3.02, 16.74], [-7.68, 4.83, 17.71], [-6.14, 2.63, 18.03], [-9.22, 1.08, 19.0], [-9.22, 4.43, 19.0], [-9.22, 6.23, 19.97], [-7.68, 4.04, 20.29], [-7.68, 2.48, 21.26], [-7.68, 5.84, 21.26], [-7.68, 0.93, 22.22], [-6.14, 5.44, 22.55], [-9.21, 3.89, 23.54], [-9.22, 0.55, 23.5], [-9.21, 2.34, 24.53], [-7.69, 0.13, 24.77], [-7.58, 5.26, 25.6], [-7.67, 1.86, 25.83], [-7.56, 3.72, 26.51], [-6.12, 1.32, 27.06], [-8.7, 6.24, 27.84], [-9.22, 3.86, 27.61], [-7.96, 3.1, 28.89], [-0.31, 4.92, 39.42], [-7.22, 6.59, 39.19], [-7.22, 4.92, 37.14], [-0.31, 6.59, 37.12], [-0.3, 4.91, 34.82], [-7.22, 6.59, 34.82], [-7.22, 4.95, 32.56], [-0.3, 6.59, 32.56], [-0.35, 4.98, 30.19], [-7.21, 6.53, 30.35], [-4.91, 4.92, 39.42], [-2.61, 6.59, 39.19], [-2.61, 4.92, 37.14], [-4.91, 6.59, 37.12], [-4.91, 4.91, 34.82], [-2.61, 6.59, 34.82], [-2.61, 4.92, 32.57], [-4.92, 6.6, 32.58], [-4.88, 4.94, 30.22], [-2.61, 6.56, 30.42], [-0.31, 1.56, 39.42], [-7.22, 3.24, 39.19], [-7.22, 1.56, 37.14], [-0.31, 3.24, 37.12], [-0.3, 1.56, 34.82], [-7.22, 3.24, 34.82], [-7.28, 1.54, 32.5], [-0.3, 3.26, 32.58], [-0.17, 1.55, 29.45], [-7.11, 3.29, 30.61], [-4.91, 1.56, 39.42], [-2.61, 3.24, 39.19], [-2.61, 1.56, 37.14], [-4.91, 3.24, 37.12], [-4.91, 1.56, 34.82], [-2.61, 3.24, 34.82], [-2.55, 1.54, 32.52], [-4.91, 3.21, 32.61], [-4.93, 1.48, 30.24], [-2.66, 3.25, 30.64]], "largest_force_eV_per_A": 0.045}, "notes_on_the_results": {"warnings": ["The slab of CuRhO₂ carries a field, by which its levels are put 0.19 eV lower at the interface than in its middle. The values are less sure for that.", "Alone, the slab of CuRhO₂ has states deep in its gap, as a face that isn't fully reconstructed does. Its bare levels, the dipole and the work may therefore be far from a real surface's, and so may the line-up where the crystals hardly bond.", "Alone, the slab of CuRhO₂ has rearranged, moving an atom of O by 2.4 Å. Its bare levels are that slab's, and the work is measured against it.", "The method joins the film to the table's slab again only where under 0.5 J/m² of work is left, so this joined cell is the search's own, and may not be the lowest. A lower one would have a higher work, and could have another line-up and dipole.", "The comparison with measurements had each search's own bare slabs and joined cell, so it doesn't test a work that is found this way."]}, "run_times": ["structure search with the learned potential PET-MAD and D3 (160 atoms): 288 s on 16 vCPUs (AMD EPYC).", "r²SCAN+rVV10 potentials and edges of a bulk crystal in our DFT code (4 atoms): 7 s on 16 vCPUs (AMD EPYC).", "HSE06 band edges of a bulk crystal in our DFT code (4 atoms): 7 s on 16 vCPUs (AMD EPYC).", "r²SCAN+rVV10 relaxation of a slab in our DFT code, 3 runs (40 to 160 atoms): 92 to 1,385 s each on 16 vCPUs (AMD EPYC, Intel Xeon).", "r²SCAN+rVV10 single point of a slab in our DFT code (160 atoms): 424 s on 60 vCPUs (Intel Xeon).", "r²SCAN+rVV10 single point of a slab in our DFT code, 2 runs (40 to 120 atoms): 73 to 237 s each on 16 vCPUs (AMD EPYC, Intel Xeon).", "r²SCAN+rVV10 single point of the table's slab in our DFT code (120 atoms): 428 s on 16 vCPUs (Intel Xeon).", "HSE06 band edges of CuRhO₂, at listed points and over the zone, in our DFT code (4 atoms): 11 s on 16 vCPUs (AMD EPYC)."]}